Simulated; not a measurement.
{"formula": "Zr6GeTe2", "space_group": "P-62m", "property": "magnetic ground state among collinear orders", "method": {"name": "r²SCAN", "program": "dft", "known_error": "On metals with no moment on V to Ni or in an f shell in our tests, it told rightly whether a magnet has a net moment or is an antiferromagnet in 4 of 7, gave moments to 7 of 18 that have no magnetic order, and made weak magnets' moments several times too large. Its competing phases and elements may have used any of our builds. Put on one zero, their energies agreed within 0.13 meV per atom in nine of ten, but about one magnetic run in fifty ended in another state."}, "notes": ["The moments are spins alone, and a site's is that within a sphere whose radius is about 0.4 of its atom's shortest bond.", "A label such as Zr1 counts that element's sites, in the structure's order.", "The values with spin–orbit coupling rest on a further run, with no atom moved and the spins started along c. All the others leave it out.", "The polarisation is averaged over about 0.1 eV."], "caution": "Some of these results are doubtful; see the notes after them.", "values": {"magnetic_order": "ferromagnetic", "kind_of_order_is_decided_in_this_method": true, "net_moment_μB_per_formula_unit": 1.18, "magnetisation_T": 0.071, "site_moments_μB": {"Zr1": 0.04, "Zr2": 0.17}, "spin_polarisation_at_fermi_level_percent": 21, "with_spin_orbit": {"net_spin_moment_μB_per_formula_unit": 0.89}, "without_it_on_the_same_k_points": {"net_spin_moment_μB_per_formula_unit": 0.93}, "list_of_orders": [{"order": "parallel spins", "energy_meV_per_magnetic_atom": 0}, {"order": "no moments", "energy_meV_per_magnetic_atom": 6.0}]}, "structure": {"cell": {"a": 7.612, "c": 3.901}, "sites": [["Zr", "3f", 0.4036, 0, 0], ["Zr", "3g", 0.7536, 0, 0.5], ["Ge", "1a", 0, 0, 0], ["Te", "2d", "1/3", "2/3", 0.5]], "relaxed_in": "r²SCAN", "starting_structure": "a guess, made by putting other elements into another crystal's structure, and relaxing or resizing it with learned potentials"}, "ground_state": {"method": "r²SCAN", "program": "dft", "energy_above_hull_meV_per_atom": 38}, "notes_on_the_results": {"notes": ["By their coarse meshes of k-points, the list's energies can be several meV off.", "DFT often gives a metal weak moments that the real one lacks, so this one's may not be real.", "This is the lowest state found from seven collinear starts. The list's distances and energies, per magnetic atom, are from rougher runs with fewer k-points, on the structure relaxed from parallel spins. With the full k-points, and relaxed only where that promised a gain, the best other state lies 6.3 meV per magnetic atom higher. The atoms that count as magnetic here are half of the Zr."]}}